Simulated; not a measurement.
{"material": "P6₃/mmc ZrNi₃(10-10) on P2₁/c HfO₂(10-1)", "family": "metals on semiconductors and insulators", "design": {"substrate": "HfO2", "film": "ZrNi3", "fit": 1}, "method": "One abrupt interface between two stoichiometric slabs in vacuum, at 0 K, with the film strained to the substrate. Indices are on the axes of each space group's standard setting. Each crystal was relaxed beforehand in r²SCAN+rVV10 in VASP. The learned potential PET-MAD ranked its faces and endings, and with D3 chose the arrangement, and but for magnetic metals and some other magnets set the film's thinning and inner displacements and each slab's far face, which DFT holds as they are. r²SCAN+rVV10 in our DFT code (PAW, 480 eV, dipole correction) relaxed up to 6 Å on each side of the interface, and the same atoms of each slab alone, for up to three pairs of endings. The values are those of the pair with the highest work of separation less the cost of its two cuts, which is the potential's less what the bare slabs gain in DFT. Band edges are those of the unstrained bulk crystals in HSE06, plus any spin–orbit shift from r²SCAN in VASP, lined up by the atoms' potentials in each slab's middle, and followed to the interface along any field there.", "check_against_measurements": {"summary": "The barriers were compared with published measurements on 249 pairs, whatever face was measured and with a pair's two barriers related by its measured gap, and were 0.45 eV off for electrons and 0.53 for holes (root mean square), with the largest misses on wide gaps. Their differences between two substrates under one metal beat predicting none, though for electrons only narrowly without the gaps of over 5 eV, but those between two metals on one substrate didn't: they were 0.44 eV off against 0.38, though 70% of those measured at 0.2 eV or more had the right sign. The works were compared with those of 62 pairs, mostly from liquid drops on ceramics or glass and then raised by 28% (the median by which the solid metals' calculated surface energies exceed their liquids' measured surface tensions), and were 0.76 J/m² too high on average, most of all on nitrides, SiC and diamond, and their differences were worse than predicting none (1.04 against 0.54 J/m²). The dipole is unchecked. Where two metals' barriers were calculated to differ by 0.65 eV or more, the measured difference was typically a third of that, so a ranking of metals is the calculation's, and may not hold in real contacts. The 25 electron barriers that were calculated at 0.6 eV or less, with 1.5 eV or more for holes, were 0.5 eV too low on average. About a fifth of the library was added after this comparison: most of its magnets, ordered alloys and semimetals, every crystal of over 24 atoms, and those with Pr, Nd or a noble gas. Eleven electron barriers with those metals, seven of them Cr's, were then 0.77 eV off, or 0.43 without Cr on BN, which was 2.2 eV too low. Three more were stopped unfinished.", "properties": {"electron barrier": {"bar": "missed, with an error in a change of substrate of 0.63 eV, against a bar of 0.40 and 1.31 for predicting no change", "least_change_taken_as_resolved": "0.65 eV"}, "hole barrier": {"bar": "missed, with an error in a change of substrate of 0.80 eV, against a bar of 0.40 and 1.71 for predicting no change", "least_change_taken_as_resolved": "0.8 eV"}}, "failed": {"a barrier's change between two metals on one substrate": "an error of 0.44 eV, against a bar of 0.40 and 0.38 for predicting no change", "work of separation": "an error in a change of 1.04 J/m², against a bar of 0.45 and 0.54 for predicting no change"}}, "known_limit": "Against measurements of liquid metals on crystals with a gap, this method's works of separation did worse than predicting no change. They are those of ideal, clean faces, and can be many times the measured ones, above all on diamond, SiC and nitrides.", "warnings": ["Nothing tests how far the two crystals would react in time, or whether this interface could be grown. Other faces, endings or oxygen contents can give very different values."], "caution": "Some of these results are doubtful; see the notes after them.", "substrate": {"formula": "HfO2", "space_group": "P2_1/c", "lattice_lengths_A": [5.093, 5.17, 5.267], "face": "(10-1)", "cells_in_the_ending": 1, "outer_planes_before_relaxing": "O, HfO at 0.7 Å, HfO at 1.1 Å, O₂ at 1.9 Å (the cut goes through a plane of O₂, and leaves it partly filled, with O)", "on_the_relaxed_bare_face": "each element's outermost atom lies at a depth of 0.0 Å for O and 1.0 Å for Hf", "hse06_gap_eV": 5.67, "r2scan_rvv10_gap_without_spin_orbit_coupling_eV": 4.57, "spin_orbit_coupling_included": true, "bare_ionisation_energy_eV": 7.58, "bare_electron_affinity_eV": 1.91}, "film": {"formula": "ZrNi3", "space_group": "P6_3/mmc", "lattice_lengths_A": [5.248, 5.248, 4.263], "face": "(10-10)", "cells_in_the_ending": 1, "outer_planes_before_relaxing": "ZrNi, Ni₂ at 0.8 Å, Ni₂ at 2.2 Å, ZrNi at 3.0 Å", "on_the_relaxed_bare_face": "each element's outermost atom lies at a depth of 0.0 Å for Zr and 0.2 Å for Ni", "note": "The lattice lengths are the unstrained crystal's, and the bare levels the strained film's.", "bare_work_function_eV": 3.97}, "fit": "3 cells of ZrNi₃(10-10) on 2 of HfO₂(10-1), with [1-210] along [010], in 69.3 Å² and 192 atoms; the film is strained by +4.8% and −1.5% in the plane and −1.3% along its normal", "values": {"electron_barrier_eV": 1.59, "hole_barrier_eV": 4.08, "work_of_separation_J_per_m2": 2.36, "shortest_distance_across_A": 1.95, "interface_dipole_eV": 0.47}, "standard_errors": {}, "definitions": {"electron_barrier_eV": "The substrate's conduction edge less the Fermi level.", "hole_barrier_eV": "The Fermi level less the substrate's valence edge.", "work_of_separation_J_per_m2": "The energy to part the interface into two relaxed slabs, with the film still strained.", "shortest_distance_across_A": "The shortest distance between an atom of the substrate and one of the film.", "interface_dipole_eV": "How far joining raises the film's levels against the substrate's, from where a common vacuum level puts them."}, "search": ["the learned potential PET-MAD, with D3's dispersion, relaxed 32 placings of 2 pairs of endings, and has a work of separation of 2.52 J/m² for this one", "HfO₂ ends, before relaxing and in one cell of its face, in O, HfO at 0.7 Å, HfO at 1.1 Å, O₂ at 1.9 Å (the cut goes through a plane of O₂, and leaves it partly filled, with O)", "ZrNi₃ ends, before relaxing and in one cell of its face, in ZrNi, Ni₂ at 0.8 Å, Ni₂ at 2.2 Å, ZrNi at 3.0 Å"], "other_endings": ["in the same DFT with ZrNi₃ ending in Ni₂, ZrNi at 0.8 Å, ZrNi at 2.4 Å, which ranks 0.38 J/m² behind: electron barrier 1.81 eV, hole barrier 3.86 eV, dipole +1.15 eV and work of separation 1.96 J/m², with a bare work function of 4.87 eV for ZrNi₃ and Ni–O nearest across (its joined cell's furthest atom, of Zr, moved 0.83 Å; less sure, for the start of a reaction or of mixing)"], "bonding": "shortest distance across 1.95 Å (Ni–O, the film's atom first); contacts within 1.17 times their covalent radii and 0.7 Å of both atoms' shortest: Ni–O 4.3 per nm² at 1.95–2.04 Å, Zr–O 10.1 per nm² at 2.15–2.64 Å, Ni–Hf 11.5 per nm² at 2.57–3.28 Å", "structure": {"cell_A": [[5.17, 0.0, 0.0], [0.0, 13.402, 0.0], [0.0, 0.0, 46.08]], "symbols": "O Hf O O Hf O O Hf O O Hf O O Hf O O Hf O O Hf O O Hf O O Hf O O Hf O O Hf O O Hf O O Hf O O Hf O O Hf O O Hf O O Hf O O Hf O O Hf O O Hf O O Hf O O Hf O O Hf O O Hf O O Hf O O Hf O O Hf O O Hf O O Hf O O Hf O O Hf O O Hf O O Hf O O Hf O O Hf O O Hf O O Hf O O Hf O O Hf O O Hf O Zr Ni Ni Ni Ni Ni Ni Zr Zr Ni Ni Ni Ni Ni Ni Zr Zr Ni Ni Ni Ni Ni Ni Zr Zr Ni Ni Ni Ni Ni Ni Zr Zr Ni Ni Ni Ni Ni Ni Zr Zr Ni Ni Ni Ni Ni Ni Zr Zr Ni Ni Ni Ni Ni Ni Zr Zr Ni Ni Ni Ni Ni Ni Zr Zr Ni Ni Ni Ni Ni Ni Zr", "substrate_atoms": 120, "positions_from_the_learned_potential_A": [[4.76, 5.87, 6.7], [5.0, 0.94, 7.64], [3.95, 2.89, 7.61], [1.23, 2.55, 7.82], [0.09, 4.4, 8.02], [0.97, 6.37, 8.66], [3.5, 0.72, 8.87], [2.74, 2.69, 9.31], [3.85, 4.68, 9.51], [1.33, 4.21, 9.85], [2.38, 6.15, 10.06], [1.71, 1.39, 10.59], [4.29, 2.51, 10.78], [4.95, 4.4, 11.42], [3.93, 6.39, 11.58], [1.25, 5.92, 11.85], [0.21, 1.22, 11.95], [0.85, 3.14, 12.62], [3.43, 4.24, 12.78], [2.8, 6.17, 13.41], [3.84, 1.45, 13.55], [1.33, 0.97, 13.82], [2.37, 2.94, 13.96], [1.74, 4.88, 14.59], [4.32, 5.98, 14.75], [4.96, 1.21, 15.39], [3.92, 3.19, 15.53], [1.25, 2.71, 15.79], [0.21, 4.68, 15.93], [0.85, 6.62, 16.57], [3.43, 1.02, 16.73], [2.8, 2.96, 17.36], [3.84, 4.93, 17.5], [1.33, 4.45, 17.77], [2.37, 6.43, 17.91], [1.74, 1.66, 18.54], [4.32, 2.76, 18.7], [4.96, 4.7, 19.34], [3.92, 6.67, 19.48], [1.25, 6.19, 19.74], [0.21, 1.47, 19.88], [0.85, 3.4, 20.51], [3.43, 4.5, 20.68], [2.78, 6.45, 21.3], [3.83, 1.68, 21.45], [1.31, 1.22, 21.73], [2.36, 3.2, 21.81], [1.64, 5.11, 22.39], [4.11, 6.31, 22.92], [4.95, 1.48, 23.27], [3.92, 3.43, 23.37], [1.27, 2.96, 23.69], [0.2, 4.95, 23.8], [0.89, 0.21, 24.45], [3.56, 1.38, 24.83], [2.75, 3.25, 25.19], [3.93, 4.95, 25.49], [1.31, 4.71, 25.57], [2.45, 6.52, 25.79], [1.45, 2.27, 26.54], [4.76, 12.57, 6.7], [5.0, 7.64, 7.64], [3.95, 9.59, 7.61], [1.23, 9.25, 7.82], [0.09, 11.1, 8.02], [0.97, 13.07, 8.66], [3.5, 7.42, 8.87], [2.74, 9.39, 9.31], [3.85, 11.38, 9.51], [1.33, 10.91, 9.85], [2.38, 12.85, 10.06], [1.71, 8.09, 10.59], [4.29, 9.22, 10.78], [4.95, 11.1, 11.42], [3.93, 13.09, 11.58], [1.25, 12.62, 11.85], [0.21, 7.92, 11.95], [0.85, 9.84, 12.62], [3.43, 10.94, 12.78], [2.8, 12.87, 13.41], [3.84, 8.15, 13.55], [1.33, 7.67, 13.82], [2.37, 9.64, 13.96], [1.74, 11.58, 14.59], [4.32, 12.68, 14.75], [4.96, 7.91, 15.39], [3.92, 9.89, 15.53], [1.25, 9.41, 15.79], [0.21, 11.38, 15.93], [0.85, 13.32, 16.57], [3.43, 7.72, 16.73], [2.8, 9.66, 17.36], [3.84, 11.63, 17.5], [1.33, 11.15, 17.77], [2.37, 13.13, 17.91], [1.74, 8.36, 18.54], [4.32, 9.46, 18.7], [4.96, 11.4, 19.34], [3.92, 13.37, 19.48], [1.25, 12.89, 19.74], [0.21, 8.17, 19.88], [0.85, 10.11, 20.51], [3.43, 11.2, 20.68], [2.78, 13.14, 21.28], [3.85, 8.41, 21.52], [1.31, 7.93, 21.75], [2.36, 9.91, 21.86], [1.7, 11.83, 22.47], [4.23, 12.96, 22.75], [5.0, 8.18, 23.37], [3.9, 10.08, 23.57], [1.31, 9.67, 23.75], [0.21, 11.65, 23.83], [1.07, 6.83, 24.3], [3.94, 8.07, 25.27], [2.77, 9.98, 25.43], [3.87, 11.91, 25.42], [1.3, 11.46, 25.62], [2.41, 13.4, 25.76], [1.55, 8.48, 26.18], [5.08, 1.48, 39.38], [2.5, 1.48, 39.21], [1.31, 3.72, 38.71], [3.69, 3.72, 38.71], [3.75, 1.48, 37.21], [1.24, 1.48, 37.21], [2.5, 3.72, 36.53], [5.08, 3.72, 36.53], [2.5, 1.48, 34.95], [5.08, 1.48, 34.9], [3.86, 3.72, 34.2], [1.13, 3.72, 34.2], [1.13, 1.49, 32.78], [3.86, 1.48, 32.78], [5.09, 3.71, 32.08], [2.51, 3.68, 31.96], [5.09, 1.54, 30.4], [2.51, 1.51, 30.22], [1.31, 3.78, 29.65], [3.84, 3.76, 29.69], [3.8, 0.92, 28.14], [1.25, 0.96, 28.01], [2.76, 3.04, 27.84], [0.12, 3.93, 27.29], [5.08, 5.95, 39.38], [2.5, 5.95, 39.21], [1.31, 8.18, 38.71], [3.69, 8.19, 38.71], [3.75, 5.95, 37.21], [1.24, 5.95, 37.21], [2.5, 8.19, 36.53], [5.08, 8.19, 36.53], [2.5, 5.95, 34.95], [5.08, 5.95, 34.9], [3.86, 8.18, 34.2], [1.13, 8.19, 34.2], [1.13, 5.95, 32.78], [3.86, 5.95, 32.78], [5.07, 8.16, 32.11], [2.49, 8.18, 32.02], [5.08, 5.93, 30.49], [2.49, 5.93, 30.46], [1.19, 8.13, 29.83], [3.74, 8.13, 29.78], [3.67, 5.94, 28.31], [1.28, 5.98, 28.3], [2.45, 8.13, 27.85], [5.02, 8.08, 27.37], [5.08, 10.42, 39.38], [2.5, 10.42, 39.21], [1.31, 12.65, 38.71], [3.69, 12.65, 38.71], [3.75, 10.42, 37.21], [1.24, 10.42, 37.21], [2.5, 12.65, 36.53], [5.08, 12.65, 36.53], [2.5, 10.42, 34.95], [5.08, 10.42, 34.9], [3.86, 12.65, 34.2], [1.13, 12.66, 34.2], [1.13, 10.42, 32.78], [3.86, 10.42, 32.78], [5.08, 12.68, 32.08], [2.49, 12.68, 32.0], [5.07, 10.38, 30.53], [2.5, 10.43, 30.47], [1.15, 12.68, 29.8], [3.82, 12.62, 29.83], [3.69, 10.16, 28.29], [1.25, 10.19, 28.44], [2.49, 12.2, 28.01], [5.05, 12.06, 27.3]], "relaxed_positions_A": [[4.76, 5.87, 6.7], [5.0, 0.94, 7.64], [3.95, 2.89, 7.61], [1.23, 2.55, 7.82], [0.09, 4.4, 8.02], [0.97, 6.37, 8.66], [3.5, 0.72, 8.87], [2.74, 2.69, 9.31], [3.85, 4.68, 9.51], [1.33, 4.21, 9.85], [2.38, 6.15, 10.06], [1.71, 1.39, 10.59], [4.29, 2.51, 10.78], [4.95, 4.4, 11.42], [3.93, 6.39, 11.58], [1.25, 5.92, 11.85], [0.21, 1.22, 11.95], [0.85, 3.14, 12.62], [3.43, 4.24, 12.78], [2.8, 6.17, 13.41], [3.84, 1.45, 13.55], [1.33, 0.97, 13.82], [2.37, 2.94, 13.96], [1.74, 4.88, 14.59], [4.32, 5.98, 14.75], [4.96, 1.21, 15.39], [3.92, 3.19, 15.53], [1.25, 2.71, 15.79], [0.21, 4.68, 15.93], [0.85, 6.62, 16.57], [3.43, 1.02, 16.73], [2.8, 2.96, 17.36], [3.84, 4.93, 17.5], [1.33, 4.45, 17.77], [2.37, 6.43, 17.91], [1.74, 1.66, 18.54], [4.32, 2.76, 18.7], [4.96, 4.7, 19.34], [3.92, 6.67, 19.48], [1.25, 6.19, 19.74], [0.21, 1.47, 19.88], [0.85, 3.4, 20.51], [3.43, 4.5, 20.68], [2.78, 6.45, 21.33], [3.84, 1.68, 21.44], [1.33, 1.22, 21.7], [2.37, 3.19, 21.82], [1.66, 5.11, 22.38], [4.14, 6.32, 22.86], [4.96, 1.47, 23.27], [3.93, 3.44, 23.34], [1.27, 2.96, 23.66], [0.2, 4.96, 23.8], [0.92, 0.22, 24.42], [3.57, 1.38, 24.78], [2.76, 3.27, 25.17], [3.91, 4.99, 25.41], [1.31, 4.7, 25.55], [2.44, 6.51, 25.78], [1.52, 2.2, 26.47], [4.76, 12.57, 6.7], [5.0, 7.64, 7.64], [3.95, 9.59, 7.61], [1.23, 9.25, 7.82], [0.09, 11.1, 8.02], [0.97, 13.07, 8.66], [3.5, 7.42, 8.87], [2.74, 9.39, 9.31], [3.85, 11.38, 9.51], [1.33, 10.91, 9.85], [2.38, 12.85, 10.06], [1.71, 8.09, 10.59], [4.29, 9.22, 10.78], [4.95, 11.1, 11.42], [3.93, 13.09, 11.58], [1.25, 12.62, 11.85], [0.21, 7.92, 11.95], [0.85, 9.84, 12.62], [3.43, 10.94, 12.78], [2.8, 12.87, 13.41], [3.84, 8.15, 13.55], [1.33, 7.67, 13.82], [2.37, 9.64, 13.96], [1.74, 11.58, 14.59], [4.32, 12.68, 14.75], [4.96, 7.91, 15.39], [3.92, 9.89, 15.53], [1.25, 9.41, 15.79], [0.21, 11.38, 15.93], [0.85, 13.32, 16.57], [3.43, 7.72, 16.73], [2.8, 9.66, 17.36], [3.84, 11.63, 17.5], [1.33, 11.15, 17.77], [2.37, 13.13, 17.91], [1.74, 8.36, 18.54], [4.32, 9.46, 18.7], [4.96, 11.4, 19.34], [3.92, 13.37, 19.48], [1.25, 12.89, 19.74], [0.21, 8.17, 19.88], [0.85, 10.11, 20.51], [3.43, 11.2, 20.68], [2.79, 13.13, 21.31], [3.86, 8.43, 21.52], [1.32, 7.94, 21.73], [2.36, 9.91, 21.89], [1.71, 11.84, 22.47], [4.27, 12.95, 22.72], [4.99, 8.2, 23.39], [3.86, 10.09, 23.61], [1.26, 9.69, 23.72], [0.21, 11.65, 23.86], [1.07, 6.83, 24.28], [3.95, 8.05, 25.24], [2.79, 10.0, 25.51], [3.92, 11.97, 25.43], [1.35, 11.49, 25.62], [2.42, 13.44, 25.78], [1.57, 8.47, 26.15], [5.1, 1.48, 39.38], [2.52, 1.48, 39.21], [1.33, 3.71, 38.71], [3.71, 3.71, 38.71], [3.77, 1.48, 37.22], [1.26, 1.48, 37.22], [2.52, 3.71, 36.54], [5.1, 3.71, 36.53], [2.52, 1.48, 34.96], [5.1, 1.48, 34.9], [3.88, 3.71, 34.2], [1.15, 3.71, 34.2], [1.15, 1.48, 32.79], [3.88, 1.47, 32.79], [5.11, 3.7, 32.08], [2.53, 3.68, 31.97], [5.12, 1.53, 30.42], [2.53, 1.5, 30.25], [1.35, 3.73, 29.63], [3.86, 3.73, 29.68], [3.82, 0.92, 28.14], [1.3, 1.0, 28.04], [2.79, 3.07, 27.81], [0.16, 3.83, 27.31], [5.1, 5.94, 39.38], [2.52, 5.94, 39.21], [1.33, 8.18, 38.71], [3.71, 8.18, 38.71], [3.77, 5.94, 37.22], [1.26, 5.94, 37.22], [2.52, 8.18, 36.54], [5.1, 8.18, 36.53], [2.52, 5.94, 34.96], [5.1, 5.94, 34.9], [3.88, 8.18, 34.2], [1.15, 8.18, 34.2], [1.15, 5.95, 32.79], [3.88, 5.94, 32.79], [5.09, 8.16, 32.11], [2.51, 8.18, 32.03], [5.1, 5.91, 30.5], [2.51, 5.92, 30.45], [1.21, 8.11, 29.82], [3.75, 8.12, 29.75], [3.7, 5.87, 28.3], [1.31, 5.92, 28.3], [2.45, 8.06, 27.83], [5.02, 8.03, 27.36], [5.1, 10.41, 39.38], [2.52, 10.41, 39.21], [1.33, 12.64, 38.71], [3.71, 12.65, 38.71], [3.77, 10.41, 37.22], [1.26, 10.41, 37.22], [2.52, 12.65, 36.54], [5.1, 12.64, 36.53], [2.52, 10.41, 34.96], [5.1, 10.41, 34.9], [3.88, 12.64, 34.2], [1.15, 12.65, 34.2], [1.15, 10.41, 32.79], [3.88, 10.41, 32.79], [5.1, 12.66, 32.09], [2.51, 12.66, 32.01], [5.08, 10.38, 30.52], [2.52, 10.42, 30.42], [1.19, 12.7, 29.8], [3.83, 12.62, 29.83], [3.69, 10.11, 28.22], [1.25, 10.14, 28.41], [2.5, 12.16, 28.01], [5.05, 12.08, 27.34]], "largest_force_eV_per_A": 0.07}, "notes_on_the_results": {"warnings": ["HfO₂'s bare levels, and so the dipole, are those of its partly filled plane, and may be far from a real surface's. So may the line-up, where the crystals hardly bond."]}, "run_times": ["structure search with the learned potential PET-MAD and D3 (192 atoms): 427 s on 16 vCPUs (AMD EPYC).", "r²SCAN+rVV10 potentials and edges of a bulk crystal in our DFT code (12 atoms): 13 s on 16 vCPUs (AMD EPYC).", "HSE06 band edges of a bulk crystal in our DFT code (12 atoms): 9 s on 16 vCPUs (AMD EPYC).", "r²SCAN+rVV10 relaxation of a slab in our DFT code, 5 runs (72 to 192 atoms): 120 to 2,522 s each on 16 vCPUs (AMD EPYC).", "r²SCAN+rVV10 single point of a slab in our DFT code, 2 runs (192 atoms): 496 to 527 s each on 60 vCPUs (AMD EPYC).", "r²SCAN+rVV10 single point of a slab in our DFT code, 3 runs (72 to 120 atoms): 106 to 282 s each on 16 vCPUs (AMD EPYC, Intel Xeon)."]}